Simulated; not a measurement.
{"series": "Adsorption of HNMe2 on the H-ended close-packed faces of group IV", "what_changes": "the crystal", "about": "These values are gathered from the members' own records, and the series may have further members that aren't given here. A pair of members is compared in the methods that have both. The methods disagree on it if two put it in opposite orders, each by more than any stated margin, and it's otherwise too close to tell if one is within that margin. Signs are counted likewise. A percentage is null where the mean size is within the margin. Agreement between methods doesn't show that they're right.", "quantities": [{"quantity": "adsorption energy, in eV", "methods_and_checks": ["Plane-wave PAW DFT, with one adsorbate in a periodic slab's cell. A learned potential proposed the poses, r²SCAN+rVV10 relaxed the best, and the other functionals took its lowest structure, which they relaxed again on metals and left as it was elsewhere, so another form may be lower in them. Each value is for the lowest structure found in which the adsorbate stays whole, counted from the clean slab and the free adsorbate, and is negative for binding. A member that reacted in every start, or in effect in its lowest structure, is missing. Reactions weren't searched for and no barrier was calculated, so a member with no remark on a lower product may be only metastable too. Members can also differ in their cell, as each one's coverage shows, and unlike surfaces in their slab's thickness and in how fully they're ended."], "members": [{"member": "diamond(111), with one H on each top C atom", "note": "1.1 per nm²; no bond to the surface; its class is unchecked against measurements", "r²SCAN+rVV10": -0.29, "rev-vdW-DF2": -0.26, "RPBE-D3": -0.26, "HSE06-D3": -0.29, "ωB97M-V": -0.34}, {"member": "4H-SiC(000-1), with one H on each top C atom", "note": "1.0 per nm²; no bond to the surface; its class is unchecked against measurements", "r²SCAN+rVV10": -0.31, "rev-vdW-DF2": -0.29, "RPBE-D3": -0.36, "HSE06-D3": -0.36, "ωB97M-V": -0.36}, {"member": "4H-SiC(0001), with one H on each top Si atom", "note": "1.0 per nm²; no bond to the surface; its class is unchecked against measurements", "r²SCAN+rVV10": -0.25, "rev-vdW-DF2": -0.24, "RPBE-D3": -0.24, "HSE06-D3": -0.3, "ωB97M-V": -0.31}, {"member": "Si(111), with one H on each top Si atom", "note": "0.9 per nm²; no bond to the surface; its class is unchecked against measurements", "r²SCAN+rVV10": -0.27, "rev-vdW-DF2": -0.27, "RPBE-D3": -0.25, "HSE06-D3": -0.31, "ωB97M-V": -0.33}, {"member": "Ge(111), with one H on each top Ge atom", "note": "0.8 per nm²; no bond to the surface; its class is unchecked against measurements", "r²SCAN+rVV10": -0.28, "rev-vdW-DF2": -0.26, "RPBE-D3": -0.26, "HSE06-D3": -0.32, "ωB97M-V": -0.33}], "agreement": {"margin": 0.05, "all methods": {"on_each_member's_sign": {"agree": 5, "disagree": 0}, "on_each_pair's_order": {"agree": 0, "disagree": 0, "too_close_to_tell": 10}}, "rev-vdW-DF2 against r²SCAN+rVV10": {"on_each_member's_sign": {"agree": 5, "disagree": 0}, "on_each_pair's_order": {"agree": 0, "disagree": 0, "too_close_to_tell": 10}, "mean_difference": 0.016, "mean_absolute_difference_as_percent_of_the_mean_size": 5.7, "mean_absolute_difference_in_changes_between_members_as_percent_of_their_mean_size": null}, "RPBE-D3 against r²SCAN+rVV10": {"on_each_member's_sign": {"agree": 5, "disagree": 0}, "on_each_pair's_order": {"agree": 1, "disagree": 0, "too_close_to_tell": 9}, "mean_difference": 0.006, "mean_absolute_difference_as_percent_of_the_mean_size": 9.3, "mean_absolute_difference_in_changes_between_members_as_percent_of_their_mean_size": null}, "HSE06-D3 against r²SCAN+rVV10": {"on_each_member's_sign": {"agree": 5, "disagree": 0}, "on_each_pair's_order": {"agree": 1, "disagree": 0, "too_close_to_tell": 9}, "mean_difference": -0.036, "mean_absolute_difference_as_percent_of_the_mean_size": 12.9, "mean_absolute_difference_in_changes_between_members_as_percent_of_their_mean_size": null}, "ωB97M-V against r²SCAN+rVV10": {"on_each_member's_sign": {"agree": 5, "disagree": 0}, "on_each_pair's_order": {"agree": 0, "disagree": 0, "too_close_to_tell": 10}, "mean_difference": -0.054, "mean_absolute_difference_as_percent_of_the_mean_size": 19.3, "mean_absolute_difference_in_changes_between_members_as_percent_of_their_mean_size": null}}}]}